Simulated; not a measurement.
{"formula": "Rb2PtO2", "space_group": "I4/mmm", "property": "effective masses", "method": {"name": "r²SCAN without spin–orbit coupling or phonons, as the bare bands' conductivity masses, averaged over each edge's carriers at 300 K", "program": "The DFT code and BoltzTraP2 26.3.1"}, "notes": ["A carrier's mass is the harmonic mean over directions.", "The distance to the next band is the least at one k-point, among the states within 0.1 eV of the edge.", "The masses are averaged over magnetic domains.", "Spin–orbit coupling on its heavy atoms can change the masses markedly.", "The moments are held in their order, which a real crystal may have lost at 300 K. Another order, even of nearly the same energy, can halve or double a heavy mass.", "The remaining notes are on the crystal's structure and ground state.", "With spin–orbit coupling a gap in r²SCAN is usually too narrow, so it needn't be nearer the real one than the gap without.", "The magnetic orders were compared without spin–orbit coupling, which is strong on Pt, and can change which is lowest.", "r²SCAN can choose the wrong magnetic order, or give one to a crystal that really has none."], "caution": "Some of these results are doubtful; see the notes after them.", "structure": {"cell": {"a": 4.237, "c": 13.377}, "sites": [["Rb", "4e", 0, 0, 0.3517], ["Pt", "2a", 0, 0, 0], ["O", "4e", 0, 0, 0.1379]], "relaxed_in": "r²SCAN", "starting_structure": "a guess, made by putting other elements into another crystal's structure, and relaxing or resizing it with learned potentials"}, "values": {"electron_mass_mₑ": 13, "electron_masses_by_direction_mₑ": {"in the ab plane": 14, "along c": 12}, "electron_density_of_states_mass_mₑ": 19, "effective_density_of_conduction_states_at_300_K_per_cm3": 2.1e+21, "distance_to_the_next_conduction_band_of_its_spin_eV": 0.0, "hole_mass_mₑ": 10, "hole_masses_by_direction_mₑ": {"in the ab plane": 10, "along c": 10}, "hole_density_of_states_mass_mₑ": 13, "effective_density_of_valence_states_at_300_K_per_cm3": 1.1e+21, "distance_to_the_next_valence_band_of_its_spin_eV": 0.0}, "ground_state": {"method": "r²SCAN", "program": "dft", "energy_above_hull_meV_per_atom": 0, "magnetic_order": "antiferromagnetic"}, "notes_on_the_results": {"notes": ["The gap of these bands, 1.52 eV, is well under HSE06's, 2.87, so their edges may be other states than the real ones, or have other shapes.", "The magnetic cell is twice as large as the crystal's primitive cell. That folds the bands, so the next band can be the same one, brought from another wavevector.", "The remaining notes are on the crystal's structure and ground state.", "Learned potentials relaxed some other structures of this formula and put them higher, and DFT didn't calculate them, so one may still be lower.", "Without a U, the gap in r²SCAN of a compound with moments on an open d shell can be several times too narrow."], "on_the_method": {"known_error": "We have no test on magnets or on bands as narrow as its electrons' and holes', whose masses depend strongly on the functional, and whose real carriers often hop as small polarons."}}, "run_times": {"this_property": ["r²SCAN single point with band energies, 5 runs (10 atoms, 200 k-points, spin-polarised): from 10 s (bands at 42 k-points) to 36 s (bands at 320 k-points) on 16 vCPUs, summing to 1.8 min.", "BoltzTraP2, band interpolation and Boltzmann transport (10 atoms, 8 bands, 307 irreducible k-points): 7 s on 4 vCPUs (AMD EPYC).", "Together these used 29 vCPU-minutes."]}}